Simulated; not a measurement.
{"property": "local vibrational modes of a defect", "host": "zinc-blende GaSb", "formula": "GaSb", "defect": "an interstitial H", "symbol": "H_i", "charge": "+1", "space_group_of_the_host": "F-43m", "series": ["Local modes of an interstitial atom in zinc-blende GaSb", "Local modes of H_i in zinc-blende GaSb, by charge", "Local modes of H_i(+1) across hosts"], "method": "Every value is calculated by DFT, and not measured, in the plane-wave PAW program VASP 6.6.1, and is in the meta-GGA r²SCAN unless it's under another method's name. The cell has 64 sites, on the lattice of r²SCAN in our DFT code, with a shifted 2×2×2 k-mesh, a cutoff of 500 eV and the PAW files Ga_d_GW, H_GW and Sb_GW. Its charge has a uniform background, and its forces no correction for that. Each run began with a rough one in PBEsol, from neutral atoms, whose mismatch in charge can set off a BRMIX warning there. The form and spin that it starts from were the lowest at this charge in HSE06, in a search of many sites, shapes and spins in our DFT code, on an earlier build, in which this charge is stable for some Fermi levels. That leaves out states whose carrier spreads into the host's bands. Such a search misses a lower form in about 4% of cases. r²SCAN relaxed that start, and moved the light atom (H#1) by ±0.02 Å along three axes. The other force constants began as the perfect supercell's in r²SCAN, with guessed springs for new bonds. Those that a local mode needs were then calculated, by further moves along it, until at least 95% of it lay along calculated moves. That analysis is by our own code. To compare methods, r²SCAN, the screened hybrid HSE06 and the GGAs PBEsol and RPBE were each set to relax the defect in a cell of 64 sites with one k-point, and to move it there along the highest of those modes, up to three (only the highest of a degenerate set), allowing for a small change in their shape. All keep that one lattice. Each method's own would change its values. A stretch's anharmonic levels solve Schrödinger's equation on r²SCAN's curve along that mode alone. That leaves out its coupling to bends, rotation and the neighbours' own motion, which matters most for H between two atoms or in a strong hydrogen bond. There is no dispersion term, spin–orbit coupling, temperature or zero-point expansion of the lattice.", "lab_check": "For modes of H, r²SCAN passed a check against 43 measured lines, mostly stretches, in Si, Ge, III–V and II–VI compounds and oxides. Taking the anharmonic fundamental where one is given, it was 3.3% off on average and 12% at worst, and its changes between defects in one host were 15% off, with the right sign in all 61 that were over 3%. Ten of those stretches have only a harmonic value, which was 5% too high on average. With the same anharmonic shifts, HSE06 was about 4% off (mostly too high), PBEsol 6% (mostly too low) and RPBE 3%. Over both H and heavier atoms, 45 isotope shifts were 4.6% off. Most of the measured lines were read in abstracts, reviews and tables, and no mode in a gap of the host's bands was among them.", "known_error": "No larger cell was tried in this host. In silicon, a cell of this size with this k-mesh mostly gave wavenumbers up to 3% lower than one of 216 sites, and another structure for H beside Pt or Ag. Harder PAW files at 950 eV changed 115 defects' modes by 0.5% on average and 7% at most. Moving every atom changed three defects' by at most 0.2%. A mode near a band's edge can count as local in one cell and not in another, and one can be missed if it's weakly localised, above all in a gap, or if it lies mostly on a displaced neighbour. Under 1,000 cm⁻¹ HSE06's values, which come from its forces, are now and then rough. ", "definitions": "A local mode here lies outside the perfect crystal's phonon bands (over 1% above their top, or in a gap and 2.5% clear of them), and has at least 30% of its kinetic energy on the light atoms and their neighbours. The defect's other atoms may have modes of their own, which are given apart, and only where they were calculated and lie over 2% above the bands. The point group is that of the atoms within about 3 Å of the defect, to 0.05 Å. Modes that it makes degenerate are given as one, at their mean, since the cell's shape and its k-points can split them, and can lower the point group too. Wavenumbers are harmonic unless they're called anharmonic, and are for each element's commonest isotope. Whether a mode shows in infrared absorption or Raman scattering isn't calculated. A light atom's force constants and own wavenumbers are with every other atom held, along its three principal axes, and aren't lines of a spectrum. Its quartiles are those of the wavenumbers among which its kinetic energy along that axis is shared once all atoms move. Inside the host's bands these are rough, since they rest mostly on the perfect crystal's force constants, and are no sharp lines. A small v is a vacancy.", "structure_in_r²SCAN": {"shape": "One H lies between the sites, with 1 Sb at 1.77 Å and 1 Ga at 1.78 Å. Of the host's other atoms, these have drawn apart: Ga–Sb from 2.66 to 3.55 Å.", "point_group": "C3v", "atoms_Å": {"H#1": "0.000 0.000 0.000", "Sb#2": "1.026 1.013 1.026", "Ga#3": "-1.025 -1.039 -1.022"}, "largest_force_left_eV/Å": 0.005}, "electrons_in_r²SCAN": {"net_spin_μB": 0, "least_gap_within_one_spin_at_the_k_point_eV": 0.96, "energies_of_other_net_spins_above_it_unrelaxed_with_64_sites_and_one_k_point_eV": {"2 μB": 0.95}}, "top_of_the_host's_phonon_bands_in_r²SCAN": "232 cm⁻¹, from the force constants of a perfect cell of 216 sites. Those lack the long-range field of the longest longitudinal optical waves, which may lie higher, or in a gap. Without that field a gap among the optical bands can also close, and a mode in it then isn't listed.", "local_modes": [{"r²SCAN_wavenumber_cm⁻¹": 1782, "degeneracy": 1, "lies": "668% above the host's phonon bands", "motion": "It mainly stretches Sb#2–H#1.", "shares_of_its_kinetic_energy": {"H#1": 1.0}, "moves_for_a_longest_of_1": {"H#1": "-0.58 -0.58 -0.58"}, "changes_of_bonds_with_those_moves": {"H#1–Sb#2": 1.01, "H#1–Ga#3": -1.0}, "direction_of_H#1's_move": "0° from a ⟨111⟩ direction", "isotopes_in_r²SCAN": [{"change": "D in place of H at H#1", "wavenumber_cm⁻¹": 1263, "shift_cm⁻¹": -518.7, "ratio_of_H's_to_D's": 1.411}], "anharmonic_in_r²SCAN": {"fundamental_cm⁻¹": "not given, as the stretch pulls on the neighbours too hard for one coordinate to describe it, which makes its harmonic value rough too", "change_in_Sb#2–H#1_in_Å_and_energy_in_eV": ["-0.350 1.141", "-0.175 0.219", "0.000 0.000", "0.175 0.164", "0.350 0.697", "0.525 1.887"]}, "by_method_with_64_sites_and_one_k_point_cm⁻¹": {"r²SCAN": 1761, "HSE06": 1803, "PBEsol": 1689, "RPBE": 1716}, "methods'_range_as_%_of_their_mean": 6.6}, {"r²SCAN_wavenumber_cm⁻¹": 335, "degeneracy": 2, "split_in_this_cell_into_cm⁻¹": [336, 334], "lies": "44% above the host's phonon bands", "motion": "H#1 moves across its bonds to Sb#2 and Ga#3: a bend, or wag.", "shares_of_its_kinetic_energy": {"H#1": 0.93}, "isotopes_in_r²SCAN": [{"change": "D in place of H at H#1", "no_value": "It then mixes with other modes, or no longer counts as local."}], "note": "In a cell of 64 sites with one k-point it changed its shape, or by over 6%, so its value is less sure, and the methods aren't compared on it."}], "light_atoms_in_r²SCAN": [{"atom": "H#1", "neighbours_Å": {"Sb#2": 1.77, "Ga#3": 1.782}, "angle_between_them_°": 179, "principal_axes": [{"axis": "-0.58 -0.58 -0.58", "force_constant_eV/Å²": 11.7, "own_wavenumber_cm⁻¹": 1778, "quartiles_cm⁻¹": [1780, 1780, 1780]}, {"axis": "-0.73 0.06 0.68", "force_constant_eV/Å²": 0.4, "own_wavenumber_cm⁻¹": 327, "quartiles_cm⁻¹": [340, 340, 340]}, {"axis": "0.36 -0.82 0.45", "force_constant_eV/Å²": 0.39, "own_wavenumber_cm⁻¹": 325, "quartiles_cm⁻¹": [330, 330, 330]}], "harmonic_zero_point_energy_saved_by_D_meV": 44}], "bonds_by_method_with_64_sites_and_one_k_point_Å": {"H#1–Sb#2": {"r²SCAN": 1.77, "HSE06": 1.758, "PBEsol": 1.791, "RPBE": 1.784}}, "host_crystal": {"primitive_cell_Å": ["3.0663 -3.0663 0.0000", "-3.0662 0.0000 -3.0659", "3.0663 3.0663 0.0000"], "supercell_matrices": {"64 sites": [[2, 4, 2], [2, 0, 2], [2, 0, -2]]}}, "run_times": ["r²SCAN relaxation, force constants and local modes, in VASP, in the small cell, on a 2×2×2 k-mesh (65 atoms): 3,686 s on 32 vCPUs (Intel Xeon).", "r²SCAN relaxation and displacements, in VASP, in the small cell (65 atoms): 1,169 s on 16 vCPUs (AMD EPYC).", "HSE06 relaxation and displacements, in VASP, in the small cell (65 atoms): 2,709 s on 32 vCPUs (Intel Xeon).", "PBEsol relaxation and displacements, in VASP, in the small cell (65 atoms): 474 s on 16 vCPUs (AMD EPYC).", "RPBE relaxation and displacements, in VASP, in the small cell (65 atoms): 479 s on 16 vCPUs (Intel Xeon).", "r²SCAN single point at another spin, in VASP, in the small cell (65 atoms): 113 s on 32 vCPUs (AMD EPYC)."]}